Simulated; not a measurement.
{"series": "Wet etching by HF₂⁻, with 3 further water molecules: Ge(SiH₃)–H, with H or F on the centre", "what_changes": "the number of F groups on the centre", "about": "These values are gathered from the members' own records, and the series may have further members that aren't given here. A pair of members is compared in the methods that have both. The methods disagree on it if two put it in opposite orders, each by more than any stated margin, and it's otherwise too close to tell if one is within that margin. Signs are counted likewise. A percentage is null where the mean size is within the margin. Agreement between methods doesn't show that they're right.", "quantities": [{"quantity": "the free-energy barrier at 25 °C, in kJ/mol, as the largest rise from the separate reactants, their complex or an intermediate", "methods_and_checks": ["Each cluster is a free molecule, whose name gives the bond that breaks after a dash, or as atoms 1 and 2 of its SMILES, and one step's rate isn't a film's etch rate. The functionals' values are def2-TZVPD single points by PySCF 2.15.1, in SMD water unless another continuum is named, on B3LYP-D4's structures, which a learned potential proposed, and with B3LYP-D4's vibrations. Any CCSD(T) is Psi4 1.11's DLPNO, with MP2's correction to the basis limit and ωB97M-V's solvation. The separate reactants are the cluster alone, and the etchant with its waters, each at 1 mol/L but for water, which is pure. Every method's barrier is along the path whose top is the lowest found by ωB97M-V, though it may start from a minimum beside that path, and every method's highest free energy is on that same path, which needn't be the lowest by the other methods. These calculations missed their check against measurements. ωB97M-V's barriers are 13 kJ/mol (17%) off on average for molecules in water, and order 49 of 53 clearly different pairs rightly, but its differences are about as far off as the measured ones are large. Against films' etch rates it's 27 kJ/mol (30%) off for Si, Ge and their compounds, and 44 (54%) too low for metals' oxides. It orders only 24 of 35 clear pairs of films rightly, and wrongly makes nitride faster than silica in dilute HF, and Ge slower than Si in H₂O₂."], "members": [{"member": "GeH₂(SiH₃)–H", "note": "Direct.", "ωB97M-V": 139.3, "PBE0-D3(BJ)": 134.3, "r²SCAN-D4": 123.6, "LC-ωPBE-D3(BJ)": 145.9, "CCSD(T)": 159.9, "ωB97M-V in C-PCM": 137.3}, {"member": "GeH(SiH₃)F–H", "note": "Associative.", "ωB97M-V": 126.7, "PBE0-D3(BJ)": 121.9, "r²SCAN-D4": 105.4, "LC-ωPBE-D3(BJ)": 136.3, "CCSD(T)": 146.8, "ωB97M-V in C-PCM": 123.9}, {"member": "Ge(SiH₃)F₂–H", "note": "Associative.", "ωB97M-V": 113.6, "PBE0-D3(BJ)": 108.5, "r²SCAN-D4": 78.4, "LC-ωPBE-D3(BJ)": 125.1, "ωB97M-V in C-PCM": 106.7}], "agreement": {"margin": 4.0, "all methods": {"on_each_member's_sign": {"agree": 3, "disagree": 0}, "on_each_pair's_order": {"agree": 3, "disagree": 0}}, "PBE0-D3(BJ) against ωB97M-V": {"on_each_member's_sign": {"agree": 3, "disagree": 0}, "on_each_pair's_order": {"agree": 3, "disagree": 0}, "mean_difference": -4.97, "mean_absolute_difference_as_percent_of_the_mean_size": 3.9, "mean_absolute_difference_in_changes_between_members_as_percent_of_their_mean_size": 1.2}, "r²SCAN-D4 against ωB97M-V": {"on_each_member's_sign": {"agree": 3, "disagree": 0}, "on_each_pair's_order": {"agree": 3, "disagree": 0}, "mean_difference": -24.1, "mean_absolute_difference_as_percent_of_the_mean_size": 19.0, "mean_absolute_difference_in_changes_between_members_as_percent_of_their_mean_size": 75.9}, "LC-ωPBE-D3(BJ) against ωB97M-V": {"on_each_member's_sign": {"agree": 3, "disagree": 0}, "on_each_pair's_order": {"agree": 3, "disagree": 0}, "mean_difference": 9.23, "mean_absolute_difference_as_percent_of_the_mean_size": 7.3, "mean_absolute_difference_in_changes_between_members_as_percent_of_their_mean_size": 19.1}, "ωB97M-V in C-PCM against ωB97M-V": {"on_each_member's_sign": {"agree": 3, "disagree": 0}, "on_each_pair's_order": {"agree": 3, "disagree": 0}, "mean_difference": -3.9, "mean_absolute_difference_as_percent_of_the_mean_size": 3.1, "mean_absolute_difference_in_changes_between_members_as_percent_of_their_mean_size": 19.1}, "CCSD(T) against ωB97M-V": {"on_each_member's_sign": {"agree": 2, "disagree": 0}, "on_each_pair's_order": {"agree": 1, "disagree": 0}, "mean_difference": 20.4, "mean_absolute_difference_as_percent_of_the_mean_size": 15.3, "mean_absolute_difference_in_changes_between_members_as_percent_of_their_mean_size": 4.0}}}, {"quantity": "the path's highest free energy above the separate reactants at 25 °C, in kJ/mol", "methods_and_checks": ["Each cluster is a free molecule, whose name gives the bond that breaks after a dash, or as atoms 1 and 2 of its SMILES, and one step's rate isn't a film's etch rate. The functionals' values are def2-TZVPD single points by PySCF 2.15.1, in SMD water unless another continuum is named, on B3LYP-D4's structures, which a learned potential proposed, and with B3LYP-D4's vibrations. Any CCSD(T) is Psi4 1.11's DLPNO, with MP2's correction to the basis limit and ωB97M-V's solvation. The separate reactants are the cluster alone, and the etchant with its waters, each at 1 mol/L but for water, which is pure. Every method's barrier is along the path whose top is the lowest found by ωB97M-V, though it may start from a minimum beside that path, and every method's highest free energy is on that same path, which needn't be the lowest by the other methods. These calculations missed their check against measurements. ωB97M-V's barriers are 13 kJ/mol (17%) off on average for molecules in water, and order 49 of 53 clearly different pairs rightly, but its differences are about as far off as the measured ones are large. Against films' etch rates it's 27 kJ/mol (30%) off for Si, Ge and their compounds, and 44 (54%) too low for metals' oxides. It orders only 24 of 35 clear pairs of films rightly, and wrongly makes nitride faster than silica in dilute HF, and Ge slower than Si in H₂O₂."], "members": [{"member": "GeH₂(SiH₃)–H", "ωB97M-V": 139.3, "PBE0-D3(BJ)": 134.3, "r²SCAN-D4": 123.6, "LC-ωPBE-D3(BJ)": 145.9, "CCSD(T)": 159.9, "ωB97M-V in C-PCM": 137.3}, {"member": "GeH(SiH₃)F–H", "ωB97M-V": 126.7, "PBE0-D3(BJ)": 121.9, "r²SCAN-D4": 105.4, "LC-ωPBE-D3(BJ)": 136.3, "CCSD(T)": 146.8, "ωB97M-V in C-PCM": 123.9}, {"member": "Ge(SiH₃)F₂–H", "ωB97M-V": 113.6, "PBE0-D3(BJ)": 108.5, "r²SCAN-D4": 78.4, "LC-ωPBE-D3(BJ)": 125.1, "ωB97M-V in C-PCM": 106.7}], "agreement": {"margin": 4.0, "all methods": {"on_each_member's_sign": {"agree": 3, "disagree": 0}, "on_each_pair's_order": {"agree": 3, "disagree": 0}}, "PBE0-D3(BJ) against ωB97M-V": {"on_each_member's_sign": {"agree": 3, "disagree": 0}, "on_each_pair's_order": {"agree": 3, "disagree": 0}, "mean_difference": -4.97, "mean_absolute_difference_as_percent_of_the_mean_size": 3.9, "mean_absolute_difference_in_changes_between_members_as_percent_of_their_mean_size": 1.2}, "r²SCAN-D4 against ωB97M-V": {"on_each_member's_sign": {"agree": 3, "disagree": 0}, "on_each_pair's_order": {"agree": 3, "disagree": 0}, "mean_difference": -24.1, "mean_absolute_difference_as_percent_of_the_mean_size": 19.0, "mean_absolute_difference_in_changes_between_members_as_percent_of_their_mean_size": 75.9}, "LC-ωPBE-D3(BJ) against ωB97M-V": {"on_each_member's_sign": {"agree": 3, "disagree": 0}, "on_each_pair's_order": {"agree": 3, "disagree": 0}, "mean_difference": 9.23, "mean_absolute_difference_as_percent_of_the_mean_size": 7.3, "mean_absolute_difference_in_changes_between_members_as_percent_of_their_mean_size": 19.1}, "ωB97M-V in C-PCM against ωB97M-V": {"on_each_member's_sign": {"agree": 3, "disagree": 0}, "on_each_pair's_order": {"agree": 3, "disagree": 0}, "mean_difference": -3.9, "mean_absolute_difference_as_percent_of_the_mean_size": 3.1, "mean_absolute_difference_in_changes_between_members_as_percent_of_their_mean_size": 19.1}, "CCSD(T) against ωB97M-V": {"on_each_member's_sign": {"agree": 2, "disagree": 0}, "on_each_pair's_order": {"agree": 1, "disagree": 0}, "mean_difference": 20.4, "mean_absolute_difference_as_percent_of_the_mean_size": 15.3, "mean_absolute_difference_in_changes_between_members_as_percent_of_their_mean_size": 4.0}}}]}